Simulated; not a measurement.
{"series": "Adsorption of the hydrides of C, N, O and F on amorphous Si₂N₂O with 1.7 NH₂, 3.4 OH and 3.4 NH per nm²", "what_changes": "the element", "about": "These values are gathered from the members' own records, and the series may have further members that aren't given here. A pair of members is compared in the methods that have both. The methods disagree on it if two put it in opposite orders, each by more than any stated margin, and it's otherwise too close to tell if one is within that margin. Signs are counted likewise. A percentage is null where the mean size is within the margin. Agreement between methods doesn't show that they're right.", "quantities": [{"quantity": "adsorption energy, in eV", "methods_and_checks": ["Plane-wave PAW DFT, with one adsorbate in a periodic slab's cell. A learned potential proposed the poses, r²SCAN+rVV10 relaxed the best, and the other functionals took its lowest structure, which they relaxed again on metals and left as it was elsewhere, so another form may be lower in them. Each value is for the lowest structure found in which the adsorbate stays whole, counted from the clean slab and the free adsorbate, and is negative for binding. A member that reacted in every start, or in effect in its lowest structure, is missing. Reactions weren't searched for and no barrier was calculated, so a member with no remark on a lower product may be only metastable too. Members can also differ in their cell, as each one's coverage shows, and unlike surfaces in their slab's thickness and in how fully they're ended."], "members": [{"member": "CH4", "note": "0.8 per nm²; no bond to the surface; counted from a metastable form of the clean slab; its class is unchecked against measurements", "r²SCAN+rVV10": -0.2, "rev-vdW-DF2": -0.18, "RPBE-D3": -0.23, "HSE06-D3": -0.23, "ωB97M-V": -0.21}, {"member": "NH3", "note": "0.8 per nm²; hydrogen-bonded; counted from a metastable form of the clean slab; its class is unchecked against measurements", "r²SCAN+rVV10": -0.74, "rev-vdW-DF2": -0.73, "RPBE-D3": -0.67, "HSE06-D3": -0.75, "ωB97M-V": -0.62}, {"member": "H2O", "note": "0.8 per nm²; hydrogen-bonded; counted from a metastable form of the clean slab; its class is unchecked against measurements", "r²SCAN+rVV10": -0.89, "rev-vdW-DF2": -0.83, "RPBE-D3": -0.71, "HSE06-D3": -0.86, "ωB97M-V": -0.8}, {"member": "HF", "note": "0.8 per nm²; hydrogen-bonded; counted from a metastable form of the clean slab; its class is unchecked against measurements", "r²SCAN+rVV10": -0.91, "rev-vdW-DF2": -0.85, "RPBE-D3": -0.73, "HSE06-D3": -0.84, "ωB97M-V": -0.75}], "agreement": {"margin": 0.05, "all methods": {"on_each_member's_sign": {"agree": 4, "disagree": 0}, "on_each_pair's_order": {"agree": 4, "disagree": 0, "too_close_to_tell": 2}}, "rev-vdW-DF2 against r²SCAN+rVV10": {"on_each_member's_sign": {"agree": 4, "disagree": 0}, "on_each_pair's_order": {"agree": 5, "disagree": 0, "too_close_to_tell": 1}, "mean_difference": 0.0375, "mean_absolute_difference_as_percent_of_the_mean_size": 5.5, "mean_absolute_difference_in_changes_between_members_as_percent_of_their_mean_size": 8.3}, "RPBE-D3 against r²SCAN+rVV10": {"on_each_member's_sign": {"agree": 4, "disagree": 0}, "on_each_pair's_order": {"agree": 4, "disagree": 0, "too_close_to_tell": 2}, "mean_difference": 0.1, "mean_absolute_difference_as_percent_of_the_mean_size": 16.8, "mean_absolute_difference_in_changes_between_members_as_percent_of_their_mean_size": 32.5}, "HSE06-D3 against r²SCAN+rVV10": {"on_each_member's_sign": {"agree": 4, "disagree": 0}, "on_each_pair's_order": {"agree": 5, "disagree": 0, "too_close_to_tell": 1}, "mean_difference": 0.015, "mean_absolute_difference_as_percent_of_the_mean_size": 5.1, "mean_absolute_difference_in_changes_between_members_as_percent_of_their_mean_size": 14.9}, "ωB97M-V against r²SCAN+rVV10": {"on_each_member's_sign": {"agree": 4, "disagree": 0}, "on_each_pair's_order": {"agree": 5, "disagree": 0, "too_close_to_tell": 1}, "mean_difference": 0.09, "mean_absolute_difference_as_percent_of_the_mean_size": 13.9, "mean_absolute_difference_in_changes_between_members_as_percent_of_their_mean_size": 23.7}}}]}